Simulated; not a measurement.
{"material": "P6₃/mmc WSe₂(0001) on R3m MoS₂(0001)", "family": "junctions of semiconductors and insulators", "design": {"substrate": "MoS2 R3m", "film": "WSe2", "fit": 1}, "method": "One abrupt interface between two stoichiometric slabs in vacuum, at 0 K, with the film strained to the substrate. Indices are on the axes of each space group's standard setting. Each crystal was relaxed beforehand in r²SCAN+rVV10 in VASP. The learned potential PET-MAD ranked its faces and endings, and with D3 chose the arrangement, and but for magnetic metals and some other magnets set the film's thinning and inner displacements and each slab's far face, which DFT holds as they are. r²SCAN+rVV10 in our DFT code (PAW, 480 eV, dipole correction) relaxed up to 6 Å on each side of the interface, and the same atoms of each slab alone, for up to three pairs of endings. The values are those of the pair with the highest work of separation less the cost of its two cuts, which is the potential's less what the bare slabs gain in DFT. Band edges are those of the unstrained bulk crystals in HSE06, plus any spin–orbit shift from r²SCAN in VASP, lined up by the atoms' potentials in each slab's middle, and followed to the interface along any field there.", "check_against_measurements": {"summary": "The valence offsets were compared with published measurements on 103 pairs, whatever face was measured, and the conduction offsets on 40, many of them derived from measured gaps. They were 0.91 and 0.93 eV off (root mean square). Half of the valence offsets were within 0.38 eV, but 19 missed by over 1 eV, and the worst by 3.9 eV. Sorted afterwards, those with a face that is said to be made neutral by a partly filled plane, or with a warning of a field, did no better than predicting no change, and those with a gap of over 6 eV were about 1.2 eV off. The work and the dipole are unchecked. About a fifth of the library was added after this comparison: most of its magnets, ordered alloys and semimetals, every crystal of over 24 atoms, and those with Pr, Nd or a noble gas.", "properties": {"valence offset": {"bar": "missed, with a mean error in a change of 0.92 eV, against a bar of 0.35 and 1.76 for predicting no change", "least_change_taken_as_resolved": "0.95 eV"}, "conduction offset": {"bar": "missed, with a mean error in a change of 0.70 eV, against a bar of 0.35 and 1.42 for predicting no change", "least_change_taken_as_resolved": "0.95 eV"}}}, "known_limit": "Our DFT code often warns that a k-mesh, which is shifted off Γ, lacks the crystal's symmetry. For 107 bulk crystals with that warning, the HSE06 gaps were within 0.1 eV of VASP's. Its effect on the slabs is untested.", "warnings": ["Nothing tests how far the two crystals would react in time, or whether this interface could be grown. Other faces, endings or oxygen contents can give very different values."], "caution": "Some of these results are doubtful; see the notes after them.", "substrate": {"formula": "MoS2", "space_group": "R3m", "lattice_lengths_A": [3.178, 3.178, 18.608], "face": "(0001)", "cells_in_the_ending": 1, "outer_planes_before_relaxing": "S, Mo at 1.6 Å", "on_the_relaxed_bare_face": "each element's outermost atom lies at a depth of 0.0 Å for S and 1.6 Å for Mo", "hse06_gap_eV": 1.41, "r2scan_rvv10_gap_without_spin_orbit_coupling_eV": 1.02, "spin_orbit_coupling_included": true, "bare_ionisation_energy_eV": 5.74, "bare_electron_affinity_eV": 4.33}, "film": {"formula": "WSe2", "space_group": "P6_3/mmc", "lattice_lengths_A": [3.299, 3.299, 13.083], "face": "(0001)", "cells_in_the_ending": 1, "outer_planes_before_relaxing": "Se, W at 1.7 Å", "on_the_relaxed_bare_face": "each element's outermost atom lies at a depth of 0.0 Å for Se and 1.7 Å for W", "note": "The lattice lengths are the unstrained crystal's, and the bare levels the strained film's.", "hse06_gap_eV": 1.42, "r2scan_rvv10_gap_without_spin_orbit_coupling_eV": 1.12, "spin_orbit_coupling_included": true, "bare_ionisation_energy_eV": 4.93, "bare_electron_affinity_eV": 3.51}, "fit": "1 cell of WSe₂(0001) on 1 of MoS₂(0001), with [1-210] along [1-210], in 8.7 Å² and 24 atoms; the film is strained by −3.7% and −3.7% in the plane and +2.4% along its normal", "values": {"valence_offset_eV": 0.68, "conduction_offset_eV": 0.69, "work_of_separation_J_per_m2": 0.36, "shortest_distance_across_A": 3.65, "interface_dipole_eV": -0.12, "alignment": "staggered (type II), with the lower conduction edge in MoS₂ and the higher valence edge in WSe₂"}, "standard_errors": {}, "definitions": {"valence_offset_eV": "The film's valence edge less the substrate's.", "conduction_offset_eV": "The film's conduction edge less the substrate's.", "work_of_separation_J_per_m2": "The energy to part the interface into two relaxed slabs, with the film still strained.", "shortest_distance_across_A": "The shortest distance between an atom of the substrate and one of the film.", "interface_dipole_eV": "How far joining raises the film's levels against the substrate's, from where a common vacuum level puts them."}, "search": ["the learned potential PET-MAD, with D3's dispersion, relaxed 32 placings, and has a work of separation of 0.49 J/m² for this one", "MoS₂ ends, before relaxing and in one cell of its face, in S, Mo at 1.6 Å", "WSe₂ ends, before relaxing and in one cell of its face, in Se, W at 1.7 Å"], "other_endings": [], "bonding": "shortest distance across 3.65 Å (Se–S, the film's atom first); contacts within 1.17 times their covalent radii and 0.7 Å of both atoms' shortest: none", "structure": {"cell_A": [[3.178, 0.0, 0.0], [-1.589, 2.752, 0.0], [0.0, 0.0, 61.44]], "symbols": "S Mo S S Mo S S Mo S S Mo S Se W Se Se W Se Se W Se Se W Se", "substrate_atoms": 12, "positions_from_the_learned_potential_A": [[1.59, 0.93, 6.59], [-0.0, 0.01, 8.14], [1.59, 0.93, 9.7], [-0.0, 0.0, 12.73], [-0.0, 1.83, 14.29], [0.0, 0.0, 15.84], [-0.0, 1.83, 18.94], [1.59, 0.92, 20.49], [0.0, 1.83, 22.04], [1.6, 0.9, 25.05], [1.6, 2.73, 26.61], [1.6, 0.89, 28.16], [1.6, 0.91, 54.85], [-1.58, 2.74, 53.14], [1.6, 0.9, 51.43], [1.59, 2.74, 48.08], [1.58, 0.9, 46.37], [1.58, 2.74, 44.66], [1.59, 0.91, 41.38], [1.59, 2.74, 39.67], [1.59, 0.91, 37.96], [0.0, 1.81, 34.71], [1.59, 2.72, 33.01], [0.01, 1.81, 31.3]], "relaxed_positions_A": [[1.59, 0.93, 6.59], [-0.0, 0.01, 8.14], [1.59, 0.93, 9.7], [0.0, 0.0, 12.73], [0.0, 1.83, 14.29], [0.0, 0.0, 15.84], [0.0, 1.83, 18.94], [1.59, 0.92, 20.49], [0.0, 1.83, 22.04], [1.6, 0.9, 25.04], [1.6, 2.73, 26.59], [1.6, 0.9, 28.15], [1.6, 0.9, 54.99], [-1.58, 2.73, 53.27], [1.6, 0.9, 51.56], [1.59, 2.73, 48.22], [1.59, 0.9, 46.51], [1.59, 2.73, 44.79], [1.59, 0.9, 41.52], [1.59, 2.74, 39.81], [1.59, 0.9, 38.1], [0.01, 1.81, 34.73], [1.59, 2.73, 33.02], [0.01, 1.81, 31.31]], "largest_force_eV_per_A": 0.013}, "notes_on_the_results": {"warnings": ["The joined cell has rearranged, moving an atom of Se in WSe₂ by 1.8 Å, and another search could end elsewhere.", "Alone, the slab of WSe₂ has rearranged, moving an atom of Se by 1.8 Å, much as in the joined cell. Its bare levels are that slab's, and the work is measured against it."]}, "run_times": ["structure search with the learned potential PET-MAD and D3 (24 atoms): 49 s on 16 vCPUs (AMD EPYC).", "r²SCAN+rVV10 potentials and edges of a bulk crystal in our DFT code, 2 runs (3 to 6 atoms): 6 to 9 s each on 16 vCPUs (AMD EPYC).", "HSE06 band edges of a bulk crystal in our DFT code, 2 runs (3 to 6 atoms): 15 to 17 s each on 16 vCPUs (AMD EPYC).", "r²SCAN+rVV10 relaxation of a slab in our DFT code, 3 runs (12 to 24 atoms): 10 to 30 s each on 16 vCPUs (AMD EPYC).", "r²SCAN+rVV10 single point of a slab in our DFT code, 3 runs (12 to 24 atoms): 5 to 23 s each on 16 vCPUs (AMD EPYC)."]}